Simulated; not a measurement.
{"formula": "Sr4Pt9Al24", "space_group": "P-1", "property": "Bader charges", "method": {"name": "r²SCAN, with Bader's analysis of an all-electron density by linearised augmented plane waves (LAPW), on the structure that was relaxed by PAW", "program": "The DFT code, after a first analysis in the DFT code", "known_error": "LAPW is used since a first analysis by PAW showed a very flat density between the atoms. There a small change of the density can create, remove or multiply the electrons outside the atoms, and the DFT code warns that even a small error or strain can change an atom's charge by over 1 e. We give no figure for LAPW's own error, and these values are for one functional, one volume and one k-mesh, and for its default basis. A larger basis can still change or remove a faint maximum."}, "notes": ["Sites are numbered by element in the order of the structure's list, and are given only where an element's atoms differ by 0.05 e or more.", "A Bader charge is not an oxidation state: in a salt it's usually smaller, and in an alloy it also counts how the atoms share the space.", "Our own script averages the atoms' charges, and gives any maximum of the density on a bond between two like atoms of a non-metal or metalloid to those atoms.", "Electrons between the atoms, as in an electride, count as an atom's unless the density has a maximum there.", "The values leave out spin–orbit coupling."], "values": {"mean_charges_e": {"Sr": 1.24, "Pt": -4.47, "Al": 1.57}, "charges_of_unlike_sites_e": {"Pt1": -4.56, "Pt2": -4.44, "Pt3": -4.42, "Pt4": -4.53, "Pt5": -4.44, "Al1": 1.47, "Al2": 1.67, "Al3": 1.93, "Al4": 1.93, "Al5": 1.2, "Al6": 1.69, "Al7": 1.52, "Al8": 1.47, "Al9": 1.18, "Al10": 1.18, "Al11": 1.68, "Al12": 1.85}, "mean_basin_volumes_Å3": {"Sr": 17.2, "Pt": 39.2, "Al": 9.3}, "electrons_outside_the_atoms_per_formula_unit": 2.33}, "structure": {"cell": {"a": 7.552, "b": 7.552, "c": 13.516, "alpha": 84.7, "beta": 79.25, "gamma": 60.13}, "sites": [["Sr", "2i", 0.0628, 0.3329, 0.806], ["Sr", "2i", 0.2678, 0.9992, 0.1941], ["Pt", "1a", 0, 0, 0], ["Pt", "2i", 0.1162, 0.0058, 0.6342], ["Pt", "2i", 0.2062, 0.3332, 0.3657], ["Pt", "2i", 0.3293, 0.3294, 0.0001], ["Pt", "2i", 0.4553, 0.3277, 0.6339], ["Al", "2i", 0.0211, 0.6666, 0.9508], ["Al", "2i", 0.1229, 0.6656, 0.6615], ["Al", "2i", 0.147, 0.3333, 0.5571], ["Al", "2i", 0.1845, 0.0016, 0.4429], ["Al", "2i", 0.1953, 0.8666, 0.8138], ["Al", "2i", 0.23, 0.657, 0.3407], ["Al", "2i", 0.3234, 0.6634, 0.0397], ["Al", "2i", 0.3497, 0.9956, 0.9509], ["Al", "2i", 0.3953, 0.4647, 0.815], ["Al", "2i", 0.4036, 0.3336, 0.1849], ["Al", "2i", 0.4466, 0.9916, 0.6612], ["Al", "2i", 0.4798, 0.6685, 0.5575]], "relaxed_in": "r²SCAN", "starting_structure": "a guess, made by putting other elements into another crystal's structure, and relaxing or resizing it with learned potentials"}, "ground_state": {"method": "r²SCAN", "program": "dft", "energy_above_hull_meV_per_atom": 0, "magnetic_order": "none"}, "notes_on_the_results": {"notes": ["The density has maxima away from the nuclei, whose 2.33 electrons per formula unit belong to no atom.", "Those maxima are faint: on the way to a nearby nucleus the density falls by at most 0.16%. The charges of a formula unit's atoms add up to the electrons outside the atoms, and so depend on them too.", "Without the faint maxima, the charge of one of Al's sites would be about 0.42 e lower, by a rough estimate that shares each maximum equally among its nearest atoms.", "A run by PAW on the same build, with a cutoff of 700 eV, has 2.25 electrons per formula unit outside the atoms, and the same charges within 0.02 e."]}, "run_times": {"this_property": ["r²SCAN single point with Bader charges (37 atoms, 168 k-points): 1.7 min on 16 vCPUs (AMD EPYC).", "r²SCAN all-electron LAPW single point with Bader charges (37 atoms, 168 k-points): 5.8 min on 16 vCPUs (Intel Xeon).", "r²SCAN single point with Bader charges (37 atoms, 168 k-points, 700 eV cutoff): 7.2 min on 4 vCPUs (Intel Xeon).", "Together these used 2.5 vCPU-hours."]}}